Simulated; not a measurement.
{"material": "P6₃/mmc PtSb(10-11) on P4₂/mnm TiO₂(100)", "family": "metals on semiconductors and insulators", "design": {"substrate": "TiO2", "film": "PtSb", "fit": 1}, "method": "One abrupt interface between two stoichiometric slabs in vacuum, at 0 K, with the film strained to the substrate. Indices are on the axes of each space group's standard setting. Each crystal was relaxed beforehand in r²SCAN+rVV10 in VASP. The learned potential PET-MAD ranked its faces and endings, and with D3 chose the arrangement, and but for magnetic metals and some other magnets set the film's thinning and inner displacements and each slab's far face, which DFT holds as they are. r²SCAN+rVV10 in our DFT code (PAW, 480 eV, dipole correction) relaxed up to 6 Å on each side of the interface, and the same atoms of each slab alone, for up to three pairs of endings. The values are those of the pair with the highest work of separation less the cost of its two cuts, which is the potential's less what the bare slabs gain in DFT. Band edges are those of the unstrained bulk crystals in HSE06, plus any spin–orbit shift from r²SCAN in VASP, lined up by the atoms' potentials in each slab's middle, and followed to the interface along any field there.", "check_against_measurements": {"summary": "The barriers were compared with published measurements on 249 pairs, whatever face was measured and with a pair's two barriers related by its measured gap, and were 0.45 eV off for electrons and 0.53 for holes (root mean square), with the largest misses on wide gaps. Their differences between two substrates under one metal beat predicting none, though for electrons only narrowly without the gaps of over 5 eV, but those between two metals on one substrate didn't: they were 0.44 eV off against 0.38, though 70% of those measured at 0.2 eV or more had the right sign. The works were compared with those of 62 pairs, mostly from liquid drops on ceramics or glass and then raised by 28% (the median by which the solid metals' calculated surface energies exceed their liquids' measured surface tensions), and were 0.76 J/m² too high on average, most of all on nitrides, SiC and diamond, and their differences were worse than predicting none (1.04 against 0.54 J/m²). The dipole is unchecked. Where two metals' barriers were calculated to differ by 0.65 eV or more, the measured difference was typically a third of that, so a ranking of metals is the calculation's, and may not hold in real contacts. The 25 electron barriers that were calculated at 0.6 eV or less, with 1.5 eV or more for holes, were 0.5 eV too low on average. About a fifth of the library was added after this comparison: most of its magnets, ordered alloys and semimetals, every crystal of over 24 atoms, and those with Pr, Nd or a noble gas. Eleven electron barriers with those metals, seven of them Cr's, were then 0.77 eV off, or 0.43 without Cr on BN, which was 2.2 eV too low. Three more were stopped unfinished.", "properties": {"electron barrier": {"bar": "missed, with an error in a change of substrate of 0.63 eV, against a bar of 0.40 and 1.31 for predicting no change", "least_change_taken_as_resolved": "0.65 eV"}, "hole barrier": {"bar": "missed, with an error in a change of substrate of 0.80 eV, against a bar of 0.40 and 1.71 for predicting no change", "least_change_taken_as_resolved": "0.8 eV"}}, "failed": {"a barrier's change between two metals on one substrate": "an error of 0.44 eV, against a bar of 0.40 and 0.38 for predicting no change", "work of separation": "an error in a change of 1.04 J/m², against a bar of 0.45 and 0.54 for predicting no change"}}, "known_limit": "Against measurements of liquid metals on crystals with a gap, this method's works of separation did worse than predicting no change. They are those of ideal, clean faces, and can be many times the measured ones, above all on diamond, SiC and nitrides.", "warnings": ["Nothing tests how far the two crystals would react in time, or whether this interface could be grown. Other faces, endings or oxygen contents can give very different values."], "caution": "Some of these results are doubtful; see the notes after them.", "substrate": {"formula": "TiO2", "space_group": "P4_2/mnm", "lattice_lengths_A": [4.587, 4.587, 2.957], "face": "(100)", "cells_in_the_ending": 1, "outer_planes_before_relaxing": "O, Ti at 0.9 Å, O at 1.8 Å, O at 2.3 Å", "on_the_relaxed_bare_face": "each element's outermost atom lies at a depth of 0.0 Å for O and 1.0 Å for Ti", "hse06_gap_eV": 3.37, "r2scan_rvv10_gap_without_spin_orbit_coupling_eV": 2.21, "spin_orbit_coupling_included": false, "bare_ionisation_energy_eV": 8.38, "bare_electron_affinity_eV": 5.0}, "film": {"formula": "PtSb", "space_group": "P6_3/mmc", "lattice_lengths_A": [4.16, 4.16, 5.52], "face": "(10-11)", "cells_in_the_ending": 1, "outer_planes_before_relaxing": "Pt, PtSb at 1.4 Å, Sb at 1.8 Å", "on_the_relaxed_bare_face": "each element's outermost atom lies at a depth of 0.0 Å for Pt and 0.6 Å for Sb", "note": "The lattice lengths are the unstrained crystal's, and the bare levels the strained film's.", "bare_work_function_eV": 4.98}, "fit": "3 cells of PtSb(10-11) on 6 of TiO₂(100), with [01-1-1] along [001], in 81.4 Å² and 192 atoms; the film is strained by +2.7% and −3.7% in the plane and +1.5% along its normal", "values": {"electron_barrier_eV": 0.48, "hole_barrier_eV": 2.9, "work_of_separation_J_per_m2": 0.57, "shortest_distance_across_A": 2.1, "interface_dipole_eV": -0.5}, "standard_errors": {"electron_barrier_eV": 0.2, "hole_barrier_eV": 0.2, "interface_dipole_eV": 0.2}, "definitions": {"electron_barrier_eV": "The substrate's conduction edge less the Fermi level.", "hole_barrier_eV": "The Fermi level less the substrate's valence edge.", "work_of_separation_J_per_m2": "The energy to part the interface into two relaxed slabs, with the film still strained.", "shortest_distance_across_A": "The shortest distance between an atom of the substrate and one of the film.", "interface_dipole_eV": "How far joining raises the film's levels against the substrate's, from where a common vacuum level puts them.", "standard_errors": "Rough allowances for tied endings, a field in a slab, charge in r²SCAN's bands or a semimetal's gap on the k-mesh. They aren't statistical, and leave out the method's own error."}, "search": ["the learned potential PET-MAD, with D3's dispersion, relaxed 32 placings of 2 pairs of endings, and has a work of separation of 0.73 J/m² for this one", "TiO₂ ends, before relaxing and in one cell of its face, in O, Ti at 0.9 Å, O at 1.8 Å, O at 2.3 Å", "PtSb ends, before relaxing and in one cell of its face, in Pt, PtSb at 1.4 Å, Sb at 1.8 Å"], "other_endings": ["in the same DFT with PtSb ending in PtSb, Sb at 0.5 Å, Pt at 1.8 Å, which ranks 0.27 J/m² behind: electron barrier 0.48 eV, hole barrier 2.90 eV, dipole −0.81 eV and work of separation 0.30 J/m², with a bare work function of 4.67 eV for PtSb and Sb–O nearest across (its joined cell's furthest atom, of Pt, moved 0.38 Å; less sure, for charge in r²SCAN's own bands)"], "bonding": "shortest distance across 2.10 Å (Pt–O, the film's atom first); contacts within 1.17 times their covalent radii and 0.7 Å of both atoms' shortest: Pt–O 3.7 per nm² at 2.10–2.25 Å", "structure": {"cell_A": [[8.872, 0.0, 0.0], [0.0, 9.175, 0.0], [0.0, 0.0, 44.8]], "symbols": "O Ti O O Ti O O Ti O O Ti O O Ti O O Ti O O Ti O O Ti O O Ti O O Ti O O Ti O O Ti O O Ti O O Ti O O Ti O O Ti O O Ti O O Ti O O Ti O O Ti O O Ti O O Ti O O Ti O O Ti O O Ti O O Ti O O Ti O O Ti O O Ti O O Ti O O Ti O O Ti O O Ti O O Ti O O Ti O O Ti O O Ti O O Ti O O Ti O O Ti O O Ti O O Ti O O Ti O O Ti O O Ti O O Ti O O Ti O O Ti O Sb Pt Sb Pt Sb Pt Sb Pt Sb Pt Sb Pt Sb Pt Sb Pt Sb Pt Sb Pt Sb Pt Sb Pt Sb Pt Sb Pt Sb Pt Sb Pt Sb Pt Sb Pt Sb Pt Sb Pt Sb Pt Sb Pt Sb Pt Sb Pt", "substrate_atoms": 144, "positions_from_the_learned_potential_A": [[8.87, 1.71, 7.26], [1.48, 2.21, 8.23], [0.0, 3.41, 9.02], [1.48, 1.0, 9.6], [8.86, 9.14, 10.48], [1.48, 3.74, 11.37], [0.0, 1.45, 11.88], [1.48, 2.29, 12.79], [0.0, 3.19, 13.69], [1.48, 0.9, 14.18], [0.0, 0.0, 15.08], [1.48, 3.69, 15.98], [0.0, 1.4, 16.48], [1.48, 2.29, 17.38], [0.0, 3.19, 18.27], [1.48, 0.9, 18.77], [0.0, 0.0, 19.67], [1.48, 3.74, 20.62], [0.0, 1.45, 21.13], [1.48, 2.28, 21.97], [8.86, 3.32, 22.91], [1.48, 1.12, 23.47], [8.87, 9.11, 24.21], [1.48, 4.05, 25.26], [8.87, 6.3, 7.26], [1.48, 6.8, 8.23], [0.0, 8.0, 9.02], [1.48, 5.59, 9.6], [8.86, 4.55, 10.48], [1.48, 8.33, 11.37], [0.0, 6.04, 11.88], [1.48, 6.88, 12.79], [0.0, 7.78, 13.69], [1.48, 5.49, 14.18], [0.0, 4.59, 15.08], [1.48, 8.28, 15.98], [0.0, 5.98, 16.48], [1.48, 6.88, 17.38], [0.0, 7.78, 18.27], [1.48, 5.49, 18.77], [0.0, 4.59, 19.67], [1.48, 8.33, 20.6], [0.01, 6.03, 21.1], [1.48, 6.88, 21.95], [8.87, 7.89, 22.86], [1.48, 5.72, 23.48], [8.87, 4.61, 24.2], [1.47, 8.57, 25.21], [2.96, 1.71, 7.26], [4.43, 2.21, 8.23], [2.96, 3.41, 9.02], [4.44, 1.0, 9.6], [2.95, 9.14, 10.48], [4.44, 3.74, 11.37], [2.96, 1.45, 11.88], [4.44, 2.29, 12.79], [2.96, 3.19, 13.69], [4.44, 0.9, 14.18], [2.96, 0.0, 15.08], [4.44, 3.69, 15.98], [2.96, 1.4, 16.48], [4.44, 2.29, 17.38], [2.96, 3.19, 18.27], [4.44, 0.9, 18.77], [2.96, 0.0, 19.67], [4.44, 3.74, 20.62], [2.97, 1.44, 21.14], [4.44, 2.27, 22.0], [2.96, 3.31, 22.9], [4.43, 1.12, 23.55], [2.93, 9.09, 24.2], [4.43, 4.09, 25.24], [2.96, 6.3, 7.26], [4.43, 6.8, 8.23], [2.96, 8.0, 9.02], [4.44, 5.59, 9.6], [2.95, 4.55, 10.48], [4.44, 8.33, 11.37], [2.96, 6.04, 11.88], [4.44, 6.88, 12.79], [2.96, 7.78, 13.69], [4.44, 5.49, 14.18], [2.96, 4.59, 15.08], [4.44, 8.28, 15.98], [2.96, 5.98, 16.48], [4.44, 6.88, 17.38], [2.96, 7.78, 18.27], [4.44, 5.49, 18.77], [2.96, 4.59, 19.67], [4.43, 8.33, 20.6], [2.96, 6.03, 21.11], [4.44, 6.89, 21.94], [2.93, 7.91, 22.83], [4.44, 5.72, 23.44], [2.98, 4.57, 24.18], [4.44, 8.25, 25.03], [5.91, 1.71, 7.26], [7.39, 2.21, 8.23], [5.92, 3.41, 9.02], [7.39, 1.0, 9.6], [5.91, 9.14, 10.48], [7.39, 3.74, 11.37], [5.92, 1.45, 11.88], [7.39, 2.29, 12.79], [5.91, 3.19, 13.69], [7.39, 0.9, 14.18], [5.91, 0.0, 15.08], [7.39, 3.69, 15.98], [5.91, 1.4, 16.48], [7.39, 2.29, 17.38], [5.91, 3.19, 18.27], [7.39, 0.9, 18.77], [5.91, 0.0, 19.67], [7.39, 3.75, 20.62], [5.91, 1.44, 21.14], [7.4, 2.29, 21.99], [5.91, 3.31, 22.92], [7.4, 1.12, 23.46], [5.93, 9.09, 24.22], [7.4, 4.14, 25.3], [5.91, 6.3, 7.26], [7.39, 6.8, 8.23], [5.92, 8.0, 9.02], [7.39, 5.59, 9.6], [5.91, 4.55, 10.48], [7.39, 8.33, 11.37], [5.92, 6.04, 11.88], [7.39, 6.88, 12.79], [5.91, 7.78, 13.69], [7.39, 5.49, 14.18], [5.91, 4.59, 15.08], [7.39, 8.28, 15.98], [5.91, 5.98, 16.48], [7.39, 6.88, 17.38], [5.91, 7.78, 18.27], [7.39, 5.49, 18.77], [5.91, 4.59, 19.67], [7.4, 8.33, 20.59], [5.91, 6.04, 21.09], [7.39, 6.88, 21.94], [5.94, 7.91, 22.83], [7.39, 5.71, 23.44], [5.89, 4.58, 24.22], [7.4, 8.59, 25.22], [7.85, 3.1, 37.54], [5.13, 3.42, 37.12], [5.49, 0.8, 37.14], [6.85, 5.14, 35.84], [5.2, 3.45, 34.49], [5.47, 0.68, 34.33], [8.68, 4.01, 34.12], [7.04, 2.33, 32.78], [5.38, 0.62, 31.48], [8.62, 3.98, 31.29], [5.95, 4.32, 31.08], [4.3, 2.59, 29.84], [8.55, 3.87, 28.49], [5.84, 4.26, 28.39], [6.09, 1.56, 27.94], [7.55, 5.76, 26.9], [1.93, 0.04, 37.54], [8.09, 0.36, 37.12], [8.45, 6.91, 37.14], [0.94, 2.08, 35.84], [8.16, 0.39, 34.49], [8.43, 6.8, 34.33], [2.77, 0.95, 34.12], [1.13, 8.44, 32.78], [8.35, 6.77, 31.45], [2.67, 0.92, 31.26], [8.85, 1.19, 31.03], [7.21, 8.67, 29.69], [2.62, 0.93, 28.49], [8.76, 1.15, 28.24], [0.19, 7.58, 27.88], [1.63, 2.78, 26.99], [4.89, 6.16, 37.54], [2.17, 6.48, 37.12], [2.53, 3.86, 37.14], [3.9, 8.19, 35.84], [2.25, 6.51, 34.49], [2.51, 3.74, 34.33], [5.73, 7.07, 34.12], [4.08, 5.39, 32.78], [2.42, 3.69, 31.51], [5.65, 7.05, 31.24], [2.97, 7.33, 31.02], [1.31, 5.61, 29.75], [5.62, 7.01, 28.31], [2.85, 7.29, 28.28], [3.21, 4.57, 28.06], [4.4, 9.1, 26.96]], "relaxed_positions_A": [[8.87, 1.71, 7.26], [1.48, 2.21, 8.23], [0.0, 3.41, 9.02], [1.48, 1.0, 9.6], [8.86, 9.14, 10.48], [1.48, 3.74, 11.37], [0.0, 1.45, 11.88], [1.48, 2.29, 12.79], [0.0, 3.19, 13.69], [1.48, 0.9, 14.18], [0.0, 0.0, 15.08], [1.48, 3.69, 15.98], [0.0, 1.4, 16.48], [1.48, 2.29, 17.38], [0.0, 3.19, 18.27], [1.48, 0.9, 18.77], [0.0, 0.0, 19.67], [1.48, 3.72, 20.58], [-0.01, 1.43, 21.11], [1.47, 2.27, 21.99], [8.86, 3.31, 22.89], [1.47, 1.1, 23.45], [8.87, 9.09, 24.2], [1.5, 4.03, 25.23], [8.87, 6.3, 7.26], [1.48, 6.8, 8.23], [0.0, 8.0, 9.02], [1.48, 5.59, 9.6], [8.86, 4.55, 10.48], [1.48, 8.33, 11.37], [0.0, 6.04, 11.88], [1.48, 6.88, 12.79], [0.0, 7.78, 13.69], [1.48, 5.49, 14.18], [0.0, 4.59, 15.08], [1.48, 8.28, 15.98], [0.0, 5.98, 16.48], [1.48, 6.88, 17.38], [0.0, 7.78, 18.27], [1.48, 5.49, 18.77], [0.0, 4.59, 19.67], [1.47, 8.31, 20.56], [0.0, 6.02, 21.09], [1.49, 6.87, 21.94], [8.87, 7.89, 22.83], [1.48, 5.71, 23.46], [8.88, 4.6, 24.22], [1.46, 8.52, 25.19], [2.96, 1.71, 7.26], [4.43, 2.21, 8.23], [2.96, 3.41, 9.02], [4.44, 1.0, 9.6], [2.95, 9.14, 10.48], [4.44, 3.74, 11.37], [2.96, 1.45, 11.88], [4.44, 2.29, 12.79], [2.96, 3.19, 13.69], [4.44, 0.9, 14.18], [2.96, 0.0, 15.08], [4.44, 3.69, 15.98], [2.96, 1.4, 16.48], [4.44, 2.29, 17.38], [2.96, 3.19, 18.27], [4.44, 0.9, 18.77], [2.96, 0.0, 19.67], [4.44, 3.72, 20.59], [2.96, 1.42, 21.13], [4.44, 2.25, 22.02], [2.96, 3.3, 22.87], [4.43, 1.1, 23.54], [2.93, 9.08, 24.24], [4.42, 4.07, 25.22], [2.96, 6.3, 7.26], [4.43, 6.8, 8.23], [2.96, 8.0, 9.02], [4.44, 5.59, 9.6], [2.95, 4.55, 10.48], [4.44, 8.33, 11.37], [2.96, 6.04, 11.88], [4.44, 6.88, 12.79], [2.96, 7.78, 13.69], [4.44, 5.49, 14.18], [2.96, 4.59, 15.08], [4.44, 8.28, 15.98], [2.96, 5.98, 16.48], [4.44, 6.88, 17.38], [2.96, 7.78, 18.27], [4.44, 5.49, 18.77], [2.96, 4.59, 19.67], [4.43, 8.31, 20.56], [2.96, 6.02, 21.09], [4.44, 6.91, 21.96], [2.93, 7.91, 22.8], [4.44, 5.69, 23.4], [2.98, 4.57, 24.16], [4.42, 8.15, 24.96], [5.91, 1.71, 7.26], [7.39, 2.21, 8.23], [5.92, 3.41, 9.02], [7.39, 1.0, 9.6], [5.91, 9.14, 10.48], [7.39, 3.74, 11.37], [5.92, 1.45, 11.88], [7.39, 2.29, 12.79], [5.91, 3.19, 13.69], [7.39, 0.9, 14.18], [5.91, 0.0, 15.08], [7.39, 3.69, 15.98], [5.91, 1.4, 16.48], [7.39, 2.29, 17.38], [5.91, 3.19, 18.27], [7.39, 0.9, 18.77], [5.91, 0.0, 19.67], [7.39, 3.73, 20.59], [5.91, 1.42, 21.13], [7.39, 2.29, 22.01], [5.91, 3.3, 22.9], [7.39, 1.09, 23.46], [5.93, 9.09, 24.26], [7.39, 4.06, 25.27], [5.91, 6.3, 7.26], [7.39, 6.8, 8.23], [5.92, 8.0, 9.02], [7.39, 5.59, 9.6], [5.91, 4.55, 10.48], [7.39, 8.33, 11.37], [5.92, 6.04, 11.88], [7.39, 6.88, 12.79], [5.91, 7.78, 13.69], [7.39, 5.49, 14.18], [5.91, 4.59, 15.08], [7.39, 8.28, 15.98], [5.91, 5.98, 16.48], [7.39, 6.88, 17.38], [5.91, 7.78, 18.27], [7.39, 5.49, 18.77], [5.91, 4.59, 19.67], [7.4, 8.31, 20.56], [5.91, 6.03, 21.08], [7.38, 6.87, 21.96], [5.93, 7.9, 22.81], [7.39, 5.69, 23.42], [5.89, 4.56, 24.23], [7.41, 8.53, 25.19], [7.86, 3.13, 37.53], [5.14, 3.45, 37.11], [5.5, 0.83, 37.13], [6.87, 5.16, 35.83], [5.22, 3.48, 34.48], [5.49, 0.71, 34.32], [8.7, 4.04, 34.1], [7.06, 2.36, 32.77], [5.4, 0.61, 31.45], [8.61, 3.93, 31.21], [5.93, 4.29, 31.07], [4.29, 2.57, 29.81], [8.59, 3.85, 28.41], [5.89, 4.27, 28.41], [6.12, 1.53, 27.97], [7.59, 5.71, 26.79], [1.95, 0.07, 37.53], [8.1, 0.39, 37.11], [8.46, 6.94, 37.13], [0.95, 2.11, 35.83], [8.18, 0.42, 34.48], [8.44, 6.82, 34.32], [2.78, 0.98, 34.1], [1.14, 8.47, 32.77], [8.36, 6.75, 31.43], [2.66, 0.87, 31.14], [8.84, 1.15, 31.02], [7.2, 8.62, 29.68], [2.65, 0.88, 28.37], [8.81, 1.11, 28.3], [0.21, 7.52, 27.88], [1.62, 2.73, 26.91], [4.91, 6.18, 37.53], [2.19, 6.5, 37.11], [2.55, 3.88, 37.13], [3.91, 8.22, 35.83], [2.26, 6.53, 34.48], [2.53, 3.77, 34.32], [5.74, 7.1, 34.1], [4.1, 5.42, 32.77], [2.44, 3.68, 31.48], [5.64, 7.02, 31.2], [2.96, 7.3, 31.03], [1.33, 5.58, 29.73], [5.65, 6.99, 28.19], [2.91, 7.3, 28.34], [3.23, 4.51, 28.05], [4.49, 9.08, 26.84]], "largest_force_eV_per_A": 0.065}, "notes_on_the_results": {"warnings": ["The Fermi level has reached r²SCAN's own conduction band, whose carriers hold it back, so the barriers are less sure. The edges are read just behind the relaxed atoms."]}, "run_times": ["structure search with the learned potential PET-MAD and D3 (192 atoms): 320 s on 16 vCPUs (AMD EPYC).", "r²SCAN+rVV10 potentials and edges of a bulk crystal in our DFT code (6 atoms): 4 s on 16 vCPUs (AMD EPYC).", "HSE06 band edges of a bulk crystal in our DFT code (6 atoms): 6 s on 16 vCPUs (AMD EPYC).", "r²SCAN+rVV10 relaxation of a slab in our DFT code, 5 runs (48 to 192 atoms): 69 to 818 s each on 16 vCPUs (AMD EPYC, Intel Xeon).", "r²SCAN+rVV10 single point of a slab in our DFT code, 2 runs (192 atoms): 201 to 214 s each on 60 vCPUs (AMD EPYC).", "r²SCAN+rVV10 single point of a slab in our DFT code, 3 runs (48 to 144 atoms): 74 to 179 s each on 16 vCPUs (Intel Xeon)."]}